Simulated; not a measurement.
{"formula": "Sr4Ir", "space_group": "I4_1/amd", "property": "orbital make-up of the electronic states", "method": {"name": "r²SCAN, with Löwdin's projections of the states", "program": "our DFT code", "known_error": "In our tests on 61 crystals, our DFT code and VASP agreed within 0.05 eV on a centre and 1 point on a share nine times in ten, but another choice of orbitals often changes a share by 10 to 60% of itself, and typically moves a centre by 0.1 eV, or by 0.3 for an early metal's d and 0.7 for a metal's p."}, "notes": ["Our DFT code projects the states on free atoms' orbitals, made orthogonal by Löwdin's method, and our own script averages over energy, so counts and shares are approximate.", "A shell's centre is the mean energy of the middle 80% of its filled states, over all its element's atoms, and its marks are the means around their 10% and 90% points. Its count includes its share of the bonds, so a formally empty shell has one too.", "Energies are from the Fermi level, and states are counted down to −12 eV. A shell may have gaps between its marks, so its centre is a mean and needn't be a level. Weight in a distant band can pull a mark far out, and the centre too.", "Densities of states are of both spins, and are converged to about 5%, except beside narrow peaks and in dips. Those at the Fermi level are averaged over about 0.1 eV, so beside a steep edge they take in its tail.", "The rest of the states lies in shells that aren't named, such as most elements' outer s, or in no orbital, as between the atoms. Most metals' empty p shells aren't projected on, so their neighbours' counts and shares take in part of that weight.", "The empty d shell of Sr is projected on for the shares, and not for the counts.", "The d shell of Sr is wide enough to take in part of the neighbours' states, so its weight at the Fermi level can be too high.", "These states are calculated without spin–orbit coupling, which would split Ir 5d."], "values": {"filled_shells": {"Ir 5d": {"electrons_per_atom": 8.9, "centre_eV": -1.81, "lower_mark_eV": -2.0, "upper_mark_eV": -1.4}}, "states_at_the_fermi_level_per_eV_per_atom": 0.61, "mean_states_per_eV_per_atom_in_ranges_from_the_fermi_level": {"−1.5 to 0 eV": 0.59, "−0.3 to 0 eV": 0.49, "0 to 0.3 eV": 0.63, "0 to 1.5 eV": 1.04}, "shares_at_the_fermi_level_percent": {"Sr 4d": 70, "Ir 5d": 7, "the rest": 23}, "states_at_the_fermi_level_per_eV_per_atom_of_its_element": {"Sr 4d": 0.53, "Ir 5d": 0.22}}, "structure": {"origin_choice": 2, "cell": {"a": 9.602, "c": 8.946}, "sites": [["Sr", "16h", 0, 0.0511, 0.1898], ["Ir", "4a", 0, 0.75, 0.125]], "relaxed_in": "r²SCAN", "starting_structure": "a guess, made by putting other elements into another crystal's structure, and relaxing or resizing it with learned potentials"}, "ground_state": {"method": "r²SCAN", "program": "our DFT code", "energy_above_hull_meV_per_atom": 15, "magnetic_order": "none"}, "notes_on_the_results": {"notes": ["Within 1.5 eV of the Fermi level the density of states, per eV and atom and averaged over about 0.1 eV, is highest (1.57) at +0.85 eV. Within 1.5 eV of the Fermi level it is lowest (0.38) at −1.10 eV."]}, "run_times": {"this_property": ["Our DFT code, r²SCAN single point with density of states, 2 runs (10 atoms, 6×6×6 k-mesh, 10×10×10 k-mesh for the density of states): 26 s each on 16 vCPUs (AMD EPYC).", "Of these, the runs added for the analysis of the shells (methods run: r²SCAN) used 6.9 vCPU-minutes.", "Of these, the runs added for the analysis of the Fermi level (methods run: r²SCAN) used 6.9 vCPU-minutes.", "A calculation may also rest on runs that weren't added for it."]}}